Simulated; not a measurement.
{"series": "Wet etching by OH⁻, with 2 further water molecules: Ga(OH)₂(H₂O) bound to an element of group V", "what_changes": "the group that leaves", "about": "These values are gathered from the members' own records, and the series may have further members that aren't given here. A pair of members is compared in the methods that have both. The methods disagree on it if two put it in opposite orders, each by more than any stated margin, and it's otherwise too close to tell if one is within that margin. Signs are counted likewise. A percentage is null where the mean size is within the margin. Agreement between methods doesn't show that they're right.", "quantities": [{"quantity": "the free-energy barrier at 25 °C, in kJ/mol, as the largest rise from the separate reactants, their complex or an intermediate", "methods_and_checks": ["Each cluster is a free molecule, whose name gives the bond that breaks after a dash, or as atoms 1 and 2 of its SMILES, and one step's rate isn't a film's etch rate. The functionals' values are def2-TZVPD single points by PySCF 2.15.1, in SMD water unless another continuum is named, on B3LYP-D4's structures, which a learned potential proposed, and with B3LYP-D4's vibrations. Any CCSD(T) is Psi4 1.11's DLPNO, with MP2's correction to the basis limit and ωB97M-V's solvation. The separate reactants are the cluster alone, and the etchant with its waters, each at 1 mol/L but for water, which is pure. Every method's barrier is along the path whose top is the lowest found by ωB97M-V, though it may start from a minimum beside that path, and every method's highest free energy is on that same path, which needn't be the lowest by the other methods. These calculations missed their check against measurements. ωB97M-V's barriers are 13 kJ/mol (17%) off on average for molecules in water, and order 49 of 53 clearly different pairs rightly, but its differences are about as far off as the measured ones are large. Against films' etch rates it's 27 kJ/mol (30%) off for Si, Ge and their compounds, and 44 (54%) too low for metals' oxides. It orders only 24 of 35 clear pairs of films rightly, and wrongly makes nitride faster than silica in dilute HF, and Ge slower than Si in H₂O₂.", "A metal starts with at most four neighbours here, fewer than it has in many solids, and so may react far more easily than its film. Its levels include its uptake of water, which is taken to be fast, so they aren't like for like with a nonmetal's. It can take up only the case's own few waters, which it shares with any second metal, so it may still have too few.", "Water's own path also runs in such a bath, so a barrier above water's doesn't mean that this etchant slows the step."], "members": [{"member": "Ga(OH)₂(H₂O)–PH₂", "note": "Hydrolysis.", "ωB97M-V": 94.2, "PBE0-D3(BJ)": 96.1, "r²SCAN-D4": 93.1, "LC-ωPBE-D3(BJ)": 99.5, "CCSD(T)": 100.5, "ωB97M-V in C-PCM": 97.3}, {"member": "Ga(OH)₂(H₂O)–AsH₂", "note": "Hydrolysis.", "ωB97M-V": 87.8, "PBE0-D3(BJ)": 90.2, "r²SCAN-D4": 87.1, "LC-ωPBE-D3(BJ)": 91.5, "ωB97M-V in C-PCM": 87.0}], "agreement": {"margin": 4.0, "all methods": {"on_each_member's_sign": {"agree": 2, "disagree": 0}, "on_each_pair's_order": {"agree": 1, "disagree": 0}}, "PBE0-D3(BJ) against ωB97M-V": {"on_each_member's_sign": {"agree": 2, "disagree": 0}, "on_each_pair's_order": {"agree": 1, "disagree": 0}, "mean_difference": 2.15, "mean_absolute_difference_as_percent_of_the_mean_size": 2.4, "mean_absolute_difference_in_changes_between_members_as_percent_of_their_mean_size": 7.8}, "r²SCAN-D4 against ωB97M-V": {"on_each_member's_sign": {"agree": 2, "disagree": 0}, "on_each_pair's_order": {"agree": 1, "disagree": 0}, "mean_difference": -0.9, "mean_absolute_difference_as_percent_of_the_mean_size": 1.0, "mean_absolute_difference_in_changes_between_members_as_percent_of_their_mean_size": 6.3}, "LC-ωPBE-D3(BJ) against ωB97M-V": {"on_each_member's_sign": {"agree": 2, "disagree": 0}, "on_each_pair's_order": {"agree": 1, "disagree": 0}, "mean_difference": 4.5, "mean_absolute_difference_as_percent_of_the_mean_size": 4.9, "mean_absolute_difference_in_changes_between_members_as_percent_of_their_mean_size": 25.0}, "ωB97M-V in C-PCM against ωB97M-V": {"on_each_member's_sign": {"agree": 2, "disagree": 0}, "on_each_pair's_order": {"agree": 1, "disagree": 0}, "mean_difference": 1.15, "mean_absolute_difference_as_percent_of_the_mean_size": 2.1, "mean_absolute_difference_in_changes_between_members_as_percent_of_their_mean_size": 60.9}}}, {"quantity": "the path's highest free energy above the separate reactants at 25 °C, in kJ/mol", "methods_and_checks": ["Each cluster is a free molecule, whose name gives the bond that breaks after a dash, or as atoms 1 and 2 of its SMILES, and one step's rate isn't a film's etch rate. The functionals' values are def2-TZVPD single points by PySCF 2.15.1, in SMD water unless another continuum is named, on B3LYP-D4's structures, which a learned potential proposed, and with B3LYP-D4's vibrations. Any CCSD(T) is Psi4 1.11's DLPNO, with MP2's correction to the basis limit and ωB97M-V's solvation. The separate reactants are the cluster alone, and the etchant with its waters, each at 1 mol/L but for water, which is pure. Every method's barrier is along the path whose top is the lowest found by ωB97M-V, though it may start from a minimum beside that path, and every method's highest free energy is on that same path, which needn't be the lowest by the other methods. These calculations missed their check against measurements. ωB97M-V's barriers are 13 kJ/mol (17%) off on average for molecules in water, and order 49 of 53 clearly different pairs rightly, but its differences are about as far off as the measured ones are large. Against films' etch rates it's 27 kJ/mol (30%) off for Si, Ge and their compounds, and 44 (54%) too low for metals' oxides. It orders only 24 of 35 clear pairs of films rightly, and wrongly makes nitride faster than silica in dilute HF, and Ge slower than Si in H₂O₂.", "A metal starts with at most four neighbours here, fewer than it has in many solids, and so may react far more easily than its film. Its levels include its uptake of water, which is taken to be fast, so they aren't like for like with a nonmetal's. It can take up only the case's own few waters, which it shares with any second metal, so it may still have too few.", "Water's own path also runs in such a bath, so a barrier above water's doesn't mean that this etchant slows the step."], "members": [{"member": "Ga(OH)₂(H₂O)–PH₂", "ωB97M-V": 31.4, "PBE0-D3(BJ)": 31.1, "r²SCAN-D4": 25.6, "LC-ωPBE-D3(BJ)": 39.5, "CCSD(T)": 35.2, "ωB97M-V in C-PCM": 10.3}, {"member": "Ga(OH)₂(H₂O)–AsH₂", "ωB97M-V": 32.0, "PBE0-D3(BJ)": 32.0, "r²SCAN-D4": 26.3, "LC-ωPBE-D3(BJ)": 37.8, "ωB97M-V in C-PCM": 4.7}], "agreement": {"margin": 4.0, "all methods": {"on_each_member's_sign": {"agree": 2, "disagree": 0}, "on_each_pair's_order": {"agree": 0, "disagree": 0, "too_close_to_tell": 1}}, "PBE0-D3(BJ) against ωB97M-V": {"on_each_member's_sign": {"agree": 2, "disagree": 0}, "on_each_pair's_order": {"agree": 0, "disagree": 0, "too_close_to_tell": 1}, "mean_difference": -0.15, "mean_absolute_difference_as_percent_of_the_mean_size": 0.5, "mean_absolute_difference_in_changes_between_members_as_percent_of_their_mean_size": null}, "r²SCAN-D4 against ωB97M-V": {"on_each_member's_sign": {"agree": 2, "disagree": 0}, "on_each_pair's_order": {"agree": 0, "disagree": 0, "too_close_to_tell": 1}, "mean_difference": -5.75, "mean_absolute_difference_as_percent_of_the_mean_size": 18.1, "mean_absolute_difference_in_changes_between_members_as_percent_of_their_mean_size": null}, "LC-ωPBE-D3(BJ) against ωB97M-V": {"on_each_member's_sign": {"agree": 2, "disagree": 0}, "on_each_pair's_order": {"agree": 0, "disagree": 0, "too_close_to_tell": 1}, "mean_difference": 6.95, "mean_absolute_difference_as_percent_of_the_mean_size": 21.9, "mean_absolute_difference_in_changes_between_members_as_percent_of_their_mean_size": null}, "ωB97M-V in C-PCM against ωB97M-V": {"on_each_member's_sign": {"agree": 2, "disagree": 0}, "on_each_pair's_order": {"agree": 0, "disagree": 0, "too_close_to_tell": 1}, "mean_difference": -24.2, "mean_absolute_difference_as_percent_of_the_mean_size": 76.3, "mean_absolute_difference_in_changes_between_members_as_percent_of_their_mean_size": null}}}]}